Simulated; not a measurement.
{"series": "Adsorption of the methylaluminium chlorides on Si(100)-(2×1), with one F on each dimer atom, beyond DFT", "what_changes": "the number of Cl", "about": "These values are gathered from the members' own records, and the series may have further members that aren't given here. A pair of members is compared in the methods that have both. The methods disagree on it if two put it in opposite orders, each by more than any stated margin, and it's otherwise too close to tell if one is within that margin. Signs are counted likewise. A percentage is null where the mean size is within the margin. Agreement between methods doesn't show that they're right.", "quantities": [{"quantity": "adsorption energy, in eV", "methods_and_checks": ["Plane-wave PAW DFT, with one adsorbate in a periodic slab's cell. A learned potential proposed the poses, r²SCAN+rVV10 relaxed the best, and the other functionals took its lowest structure, which they relaxed again on metals and left as it was elsewhere, so another form may be lower in them. Each value is for the lowest structure found in which the adsorbate stays whole, counted from the clean slab and the free adsorbate, and is negative for binding. A member that reacted in every start, or in effect in its lowest structure, is missing. Reactions weren't searched for and no barrier was calculated, so a member with no remark on a lower product may be only metastable too. Members can also differ in their cell, as each one's coverage shows, and unlike surfaces in their slab's thickness and in how fully they're ended. The methods beyond DFT are single points on r²SCAN+rVV10's structures. The RPA takes the whole slab and PBEsol's orbitals, and rSE adds renormalised single excitations. A CCSD(T)-corrected value is RPA+rSE's on the slab, or failing that r²SCAN+rVV10's, plus CCSD(T)'s difference from it on a capped cluster."], "members": [{"member": "AlMe3", "note": "0.8 per nm²; Al bonded to the surface's F at 2.07 Å; counted from the monomer, though its vapour can be largely dimers; the search also met a lower product of a reaction, at -2.27 eV in r²SCAN+rVV10; in r²SCAN+rVV10 its class is unchecked against measurements; in CCSD(T) its class is unchecked against measurements", "CCSD(T)-corrected": -0.58, "RPA+rSE": -0.64, "RPA": -0.37, "r²SCAN+rVV10": -0.63, "rev-vdW-DF2": -0.47, "RPBE-D3": -0.28, "HSE06-D3": -0.61, "ωB97M-V": -0.69}, {"member": "AlMe2Cl", "note": "0.8 per nm²; Al bonded to the surface's F at 1.96 Å; counted from the monomer, though its vapour can be largely dimers; the search also met a lower product of a reaction, at -2.26 eV in r²SCAN+rVV10; in r²SCAN+rVV10 its class is unchecked against measurements; in CCSD(T) its class is unchecked against measurements", "CCSD(T)-corrected": -0.87, "RPA+rSE": -0.92, "RPA": -0.69, "r²SCAN+rVV10": -0.92, "rev-vdW-DF2": -0.77, "RPBE-D3": -0.54, "HSE06-D3": -0.92, "ωB97M-V": -1.01}, {"member": "AlCl3", "note": "0.8 per nm²; Al bonded to the surface's F at 1.87 Å; counted from the monomer, though its vapour can be largely dimers; the search also met a lower product of a reaction, at -1.26 eV in r²SCAN+rVV10; in r²SCAN+rVV10 its class is unchecked against measurements; in CCSD(T) its class is unchecked against measurements", "CCSD(T)-corrected": -1.02, "RPA+rSE": -1.05, "RPA": -0.81, "r²SCAN+rVV10": -1.04, "rev-vdW-DF2": -0.86, "RPBE-D3": -0.61, "HSE06-D3": -1.07, "ωB97M-V": -1.16}], "agreement": {"margin": 0.05, "all methods": {"on_each_member's_sign": {"agree": 3, "disagree": 0}, "on_each_pair's_order": {"agree": 3, "disagree": 0}}, "RPA+rSE against CCSD(T)-corrected": {"on_each_member's_sign": {"agree": 3, "disagree": 0}, "on_each_pair's_order": {"agree": 3, "disagree": 0}, "mean_difference": -0.0467, "mean_absolute_difference_as_percent_of_the_mean_size": 5.7, "mean_absolute_difference_in_changes_between_members_as_percent_of_their_mean_size": 6.8}, "RPA against CCSD(T)-corrected": {"on_each_member's_sign": {"agree": 3, "disagree": 0}, "on_each_pair's_order": {"agree": 3, "disagree": 0}, "mean_difference": 0.2, "mean_absolute_difference_as_percent_of_the_mean_size": 24.3, "mean_absolute_difference_in_changes_between_members_as_percent_of_their_mean_size": 6.8}, "r²SCAN+rVV10 against CCSD(T)-corrected": {"on_each_member's_sign": {"agree": 3, "disagree": 0}, "on_each_pair's_order": {"agree": 3, "disagree": 0}, "mean_difference": -0.04, "mean_absolute_difference_as_percent_of_the_mean_size": 4.9, "mean_absolute_difference_in_changes_between_members_as_percent_of_their_mean_size": 6.8}, "rev-vdW-DF2 against CCSD(T)-corrected": {"on_each_member's_sign": {"agree": 3, "disagree": 0}, "on_each_pair's_order": {"agree": 3, "disagree": 0}, "mean_difference": 0.123, "mean_absolute_difference_as_percent_of_the_mean_size": 15.0, "mean_absolute_difference_in_changes_between_members_as_percent_of_their_mean_size": 13.6}, "RPBE-D3 against CCSD(T)-corrected": {"on_each_member's_sign": {"agree": 3, "disagree": 0}, "on_each_pair's_order": {"agree": 3, "disagree": 0}, "mean_difference": 0.347, "mean_absolute_difference_as_percent_of_the_mean_size": 42.1, "mean_absolute_difference_in_changes_between_members_as_percent_of_their_mean_size": 25.0}, "HSE06-D3 against CCSD(T)-corrected": {"on_each_member's_sign": {"agree": 3, "disagree": 0}, "on_each_pair's_order": {"agree": 3, "disagree": 0}, "mean_difference": -0.0433, "mean_absolute_difference_as_percent_of_the_mean_size": 5.3, "mean_absolute_difference_in_changes_between_members_as_percent_of_their_mean_size": 4.5}, "ωB97M-V against CCSD(T)-corrected": {"on_each_member's_sign": {"agree": 3, "disagree": 0}, "on_each_pair's_order": {"agree": 3, "disagree": 0}, "mean_difference": -0.13, "mean_absolute_difference_as_percent_of_the_mean_size": 15.8, "mean_absolute_difference_in_changes_between_members_as_percent_of_their_mean_size": 6.8}}}]}